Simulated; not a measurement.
{"series": "Adsorption of CF2 on wurtzite ZnO(10-10)", "what_changes": "how the surface is ended", "about": "These values are gathered from the members' own records, and the series may have further members that aren't given here. A pair of members is compared in the methods that have both. The methods disagree on it if two put it in opposite orders, each by more than any stated margin, and it's otherwise too close to tell if one is within that margin. Signs are counted likewise. A percentage is null where the mean size is within the margin. Agreement between methods doesn't show that they're right.", "quantities": [{"quantity": "adsorption energy, in eV", "methods_and_checks": ["Plane-wave PAW DFT, with one adsorbate in a periodic slab's cell. A learned potential proposed the poses, r²SCAN+rVV10 relaxed the best, and the other functionals took its lowest structure, which they relaxed again on metals and left as it was elsewhere, so another form may be lower in them. Each value is for the lowest structure found in which the adsorbate stays whole, counted from the clean slab and the free adsorbate, and is negative for binding. A member that reacted in every start, or in effect in its lowest structure, is missing. Reactions weren't searched for and no barrier was calculated, so a member with no remark on a lower product may be only metastable too. Members can also differ in their cell, as each one's coverage shows, and unlike surfaces in their slab's thickness and in how fully they're ended."], "members": [{"member": "bare wurtzite ZnO(10-10)", "note": "0.7 per nm²; C bonded to the surface's O at 1.39 Å, with 1 Zn–O bond of the slab opened; its class is unchecked against measurements", "r²SCAN+rVV10": -2.39, "rev-vdW-DF2": -2.23, "RPBE-D3": -2.1, "HSE06-D3": -2.36, "ωB97M-V": -2.2}, {"member": "fluorinated wurtzite ZnO(10-10), with 11.9 F per nm²", "note": "0.7 per nm²; C bonded to the surface's O at 1.38 Å, with 1 Zn–O and 1 Zn–F bonds of the slab opened, reaching below the outermost atoms; counted from a metastable form of the clean slab; the search also met a lower product of a reaction, at -2.44 eV in r²SCAN+rVV10; its class is unchecked against measurements", "r²SCAN+rVV10": -2.0, "rev-vdW-DF2": -1.63, "RPBE-D3": -1.15, "HSE06-D3": -1.73, "ωB97M-V": -1.72}, {"member": "hydroxylated wurtzite ZnO(10-10), with 3.0 terminal OH, 3.0 bridging OH and 3.0 H₂O per nm²", "note": "0.7 per nm²; C bonded to the surface's O at 1.36 Å, with 1 Zn–O bond of the slab opened, reaching below the outermost atoms; the search also met a lower product of a reaction, at -3.19 eV in r²SCAN+rVV10; its class is unchecked against measurements", "r²SCAN+rVV10": -1.98, "rev-vdW-DF2": -1.72, "RPBE-D3": -1.43, "HSE06-D3": -1.81, "ωB97M-V": -1.75}], "agreement": {"margin": 0.05, "all methods": {"on_each_member's_sign": {"agree": 3, "disagree": 0}, "on_each_pair's_order": {"agree": 2, "disagree": 0, "too_close_to_tell": 1}}, "rev-vdW-DF2 against r²SCAN+rVV10": {"on_each_member's_sign": {"agree": 3, "disagree": 0}, "on_each_pair's_order": {"agree": 2, "disagree": 0, "too_close_to_tell": 1}, "mean_difference": 0.263, "mean_absolute_difference_as_percent_of_the_mean_size": 12.4, "mean_absolute_difference_in_changes_between_members_as_percent_of_their_mean_size": 51.2}, "RPBE-D3 against r²SCAN+rVV10": {"on_each_member's_sign": {"agree": 3, "disagree": 0}, "on_each_pair's_order": {"agree": 2, "disagree": 0, "too_close_to_tell": 1}, "mean_difference": 0.563, "mean_absolute_difference_as_percent_of_the_mean_size": 26.5, "mean_absolute_difference_in_changes_between_members_as_percent_of_their_mean_size": 136.6}, "HSE06-D3 against r²SCAN+rVV10": {"on_each_member's_sign": {"agree": 3, "disagree": 0}, "on_each_pair's_order": {"agree": 2, "disagree": 0, "too_close_to_tell": 1}, "mean_difference": 0.157, "mean_absolute_difference_as_percent_of_the_mean_size": 7.4, "mean_absolute_difference_in_changes_between_members_as_percent_of_their_mean_size": 58.5}, "ωB97M-V against r²SCAN+rVV10": {"on_each_member's_sign": {"agree": 3, "disagree": 0}, "on_each_pair's_order": {"agree": 2, "disagree": 0, "too_close_to_tell": 1}, "mean_difference": 0.233, "mean_absolute_difference_as_percent_of_the_mean_size": 11.0, "mean_absolute_difference_in_changes_between_members_as_percent_of_their_mean_size": 22.0}}}]}